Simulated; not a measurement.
{"material": "Pa-3 PdAs₂(111) on P6₃/mmc BN(0001)", "family": "metals on semiconductors and insulators", "design": {"substrate": "BN", "film": "PdAs2", "fit": 1}, "method": "One abrupt interface between two stoichiometric slabs in vacuum, at 0 K, with the film strained to the substrate. Indices are on the axes of each space group's standard setting. Each crystal was relaxed beforehand in r²SCAN+rVV10 in VASP. The learned potential PET-MAD ranked its faces and endings, and with D3 chose the arrangement, and but for magnetic metals and some other magnets set the film's thinning and inner displacements and each slab's far face, which DFT holds as they are. r²SCAN+rVV10 in our DFT code (PAW, 480 eV, dipole correction) relaxed up to 6 Å on each side of the interface, and the same atoms of each slab alone, for up to three pairs of endings. The values are those of the pair with the highest work of separation less the cost of its two cuts, which is the potential's less what the bare slabs gain in DFT. Band edges are those of the unstrained bulk crystals in HSE06, plus any spin–orbit shift from r²SCAN in VASP, lined up by the atoms' potentials in each slab's middle, and followed to the interface along any field there.", "check_against_measurements": {"summary": "The barriers were compared with published measurements on 249 pairs, whatever face was measured and with a pair's two barriers related by its measured gap, and were 0.45 eV off for electrons and 0.53 for holes (root mean square), with the largest misses on wide gaps. Their differences between two substrates under one metal beat predicting none, though for electrons only narrowly without the gaps of over 5 eV, but those between two metals on one substrate didn't: they were 0.44 eV off against 0.38, though 70% of those measured at 0.2 eV or more had the right sign. The works were compared with those of 62 pairs, mostly from liquid drops on ceramics or glass and then raised by 28% (the median by which the solid metals' calculated surface energies exceed their liquids' measured surface tensions), and were 0.76 J/m² too high on average, most of all on nitrides, SiC and diamond, and their differences were worse than predicting none (1.04 against 0.54 J/m²). The dipole is unchecked. Where two metals' barriers were calculated to differ by 0.65 eV or more, the measured difference was typically a third of that, so a ranking of metals is the calculation's, and may not hold in real contacts. The 25 electron barriers that were calculated at 0.6 eV or less, with 1.5 eV or more for holes, were 0.5 eV too low on average. About a fifth of the library was added after this comparison: most of its magnets, ordered alloys and semimetals, every crystal of over 24 atoms, and those with Pr, Nd or a noble gas. Eleven electron barriers with those metals, seven of them Cr's, were then 0.77 eV off, or 0.43 without Cr on BN, which was 2.2 eV too low. Three more were stopped unfinished.", "properties": {"electron barrier": {"bar": "missed, with an error in a change of substrate of 0.63 eV, against a bar of 0.40 and 1.31 for predicting no change", "least_change_taken_as_resolved": "0.65 eV"}, "hole barrier": {"bar": "missed, with an error in a change of substrate of 0.80 eV, against a bar of 0.40 and 1.71 for predicting no change", "least_change_taken_as_resolved": "0.8 eV"}}, "failed": {"a barrier's change between two metals on one substrate": "an error of 0.44 eV, against a bar of 0.40 and 0.38 for predicting no change", "work of separation": "an error in a change of 1.04 J/m², against a bar of 0.45 and 0.54 for predicting no change"}}, "known_limit": "Against measurements of liquid metals on crystals with a gap, this method's works of separation did worse than predicting no change. They are those of ideal, clean faces, and can be many times the measured ones, above all on diamond, SiC and nitrides.", "warnings": ["Nothing tests how far the two crystals would react in time, or whether this interface could be grown. Other faces, endings or oxygen contents can give very different values."], "substrate": {"formula": "BN", "space_group": "P6_3/mmc", "lattice_lengths_A": [2.502, 2.502, 6.471], "face": "(0001)", "cells_in_the_ending": 1, "outer_planes_before_relaxing": "BN, BN at 3.2 Å", "on_the_relaxed_bare_face": "each element's outermost atom lies at a depth of 0.0 Å for B and 0.0 Å for N", "hse06_gap_eV": 5.52, "r2scan_rvv10_gap_without_spin_orbit_coupling_eV": 4.72, "spin_orbit_coupling_included": false, "bare_ionisation_energy_eV": 6.59, "bare_electron_affinity_eV": 1.07}, "film": {"formula": "PdAs2", "space_group": "Pa-3", "lattice_lengths_A": [6.01, 6.01, 6.01], "face": "(111)", "cells_in_the_ending": 1, "outer_planes_before_relaxing": "As, Pd₄ at 0.5 Å, As at 1.0 Å, As₃ at 1.9 Å", "on_the_relaxed_bare_face": "each element's outermost atom lies at a depth of 0.0 Å for As and 0.6 Å for Pd", "note": "The lattice lengths are the unstrained crystal's, and the bare levels the strained film's.", "bare_work_function_eV": 4.61}, "fit": "1 cell of PdAs₂(111) on 12 of BN(0001), with [10-1] along [1-100], in 65.1 Å² and 192 atoms; the film is strained by +2.0% and +2.0% in the plane and −1.8% along its normal", "values": {"electron_barrier_eV": 2.29, "hole_barrier_eV": 3.23, "work_of_separation_J_per_m2": 0.4, "shortest_distance_across_A": 2.62, "interface_dipole_eV": 1.25}, "standard_errors": {}, "definitions": {"electron_barrier_eV": "The substrate's conduction edge less the Fermi level.", "hole_barrier_eV": "The Fermi level less the substrate's valence edge.", "work_of_separation_J_per_m2": "The energy to part the interface into two relaxed slabs, with the film still strained.", "shortest_distance_across_A": "The shortest distance between an atom of the substrate and one of the film.", "interface_dipole_eV": "How far joining raises the film's levels against the substrate's, from where a common vacuum level puts them."}, "search": ["the learned potential PET-MAD, with D3's dispersion, relaxed 48 placings of 3 pairs of endings, and has a work of separation of 0.41 J/m² for this one", "BN ends, before relaxing and in one cell of its face, in BN, BN at 3.2 Å", "PdAs₂ ends, before relaxing and in one cell of its face, in As, Pd₄ at 0.5 Å, As at 1.0 Å, As₃ at 1.9 Å"], "other_endings": ["in the same DFT with PdAs₂ ending in As₃, As at 0.8 Å, Pd₄ at 1.3 Å, As at 1.9 Å, which ranks 0.06 J/m² behind: electron barrier 3.43 eV, hole barrier 2.09 eV, dipole +0.38 eV and work of separation 0.33 J/m², with a bare work function of 4.88 eV for PdAs₂ and As–N nearest across (its joined cell's furthest atom, of As, moved 1.11 Å; less sure, for a rearranged bare slab)", "in the same DFT with PdAs₂ ending in As₃, As₃ at 0.8 Å, As at 1.6 Å, Pd₄ at 2.1 Å, which ranks 0.24 J/m² behind: electron barrier 3.47 eV, hole barrier 2.04 eV, dipole +0.31 eV and work of separation 0.29 J/m², with a bare work function of 4.86 eV for PdAs₂ and As–B nearest across (its joined cell's furthest atom, of As, moved 0.97 Å)"], "bonding": "shortest distance across 2.62 Å (Pd–N, the film's atom first); contacts within 1.17 times their covalent radii and 0.7 Å of both atoms' shortest: none", "structure": {"cell_A": [[0.0, 8.668, 0.0], [-7.507, -4.334, 0.0], [0.0, 0.0, 44.8]], "symbols": "B N B N B N B N B N B N B N B N B N B N B N B N B N B N B N B N B N B N B N B N B N B N B N B N B N B N B N B N B N B N B N B N B N B N B N B N B N B N B N B N B N B N B N B N B N B N B N B N B N B N B N B N B N B N B N B N B N B N B N B N B N B N B N B N B N B N B N B N B N B N B N B N As As As As As As As Pd Pd Pd Pd As As As As As As As As Pd Pd Pd Pd As As As As As As As As Pd Pd Pd Pd As As As As As As As As Pd Pd Pd Pd As", "substrate_atoms": 144, "positions_from_the_learned_potential_A": [[-6.24, -0.72, 6.66], [-4.99, -1.44, 6.66], [-5.01, -1.45, 9.98], [-6.27, -0.73, 9.98], [-6.26, -0.72, 13.35], [-5.0, -1.44, 13.35], [-5.0, -1.44, 16.58], [-6.26, -0.72, 16.58], [-6.25, -0.71, 19.93], [-5.0, -1.44, 19.93], [-5.0, -1.43, 23.23], [-6.25, -0.71, 23.23], [-3.74, -0.72, 6.66], [-2.49, 7.22, 6.66], [-2.51, 7.21, 9.98], [-3.76, -0.73, 9.98], [-3.75, -0.72, 13.35], [-2.5, -1.44, 13.35], [-2.5, -1.44, 16.58], [-3.75, -0.72, 16.58], [-3.75, -0.71, 19.93], [-2.5, -1.44, 19.93], [-2.51, -1.44, 23.23], [-3.75, -0.71, 23.17], [-4.99, 1.44, 6.66], [-3.74, 0.72, 6.66], [-3.76, 0.71, 9.98], [-5.01, 1.44, 9.98], [-5.0, 1.44, 13.35], [-3.75, 0.72, 13.35], [-3.75, 0.72, 16.58], [-5.0, 1.44, 16.58], [-5.0, 1.45, 19.93], [-3.75, 0.73, 19.93], [-3.75, 0.73, 23.23], [-5.0, 1.45, 23.28], [-6.24, 3.61, 6.66], [-4.99, 2.89, 6.66], [-5.01, 2.88, 9.98], [-6.27, 3.6, 9.98], [-6.26, 3.61, 13.35], [-5.0, 2.89, 13.35], [-5.0, 2.89, 16.58], [-6.26, 3.61, 16.58], [-6.25, 3.62, 19.93], [-5.0, 2.9, 19.93], [-5.0, 2.9, 23.23], [-6.26, 3.62, 23.18], [-2.49, 1.44, 6.66], [-1.23, 0.72, 6.66], [-1.26, 0.71, 9.98], [-2.51, 1.44, 9.98], [-2.5, 1.44, 13.35], [-1.25, 0.72, 13.35], [-1.25, 0.72, 16.58], [-2.5, 1.44, 16.58], [-2.5, 1.45, 19.93], [-1.24, 0.73, 19.94], [-1.25, 0.74, 23.26], [-2.5, 1.46, 23.24], [-3.74, 3.61, 6.66], [-2.49, 2.89, 6.66], [-2.51, 2.88, 9.98], [-3.76, 3.6, 9.98], [-3.75, 3.61, 13.35], [-2.5, 2.89, 13.35], [-2.5, 2.89, 16.58], [-3.75, 3.61, 16.58], [-3.75, 3.62, 19.93], [-2.5, 2.9, 19.94], [-2.51, 2.9, 23.27], [-3.75, 3.62, 23.23], [-4.99, 5.78, 6.66], [-3.74, 5.06, 6.66], [-3.76, 5.05, 9.98], [-5.01, 5.77, 9.98], [-5.0, 5.78, 13.35], [-3.75, 5.06, 13.35], [-3.75, 5.06, 16.58], [-5.0, 5.78, 16.58], [-5.0, -2.88, 19.93], [-3.75, 5.07, 19.94], [-3.75, 5.07, 23.25], [-5.0, -2.88, 23.27], [-7.49, -2.89, 6.66], [-6.24, 5.06, 6.66], [-6.27, 5.05, 9.98], [-0.01, 1.44, 9.98], [-7.51, -2.89, 13.35], [-6.26, -3.61, 13.35], [-6.26, -3.61, 16.58], [-7.51, -2.89, 16.58], [-7.5, -2.88, 19.93], [-6.25, -3.6, 19.93], [-6.26, -3.6, 23.23], [-7.51, -2.88, 23.23], [-1.23, 3.61, 6.66], [-7.49, -1.44, 6.66], [-0.01, 2.88, 9.98], [-1.26, 3.6, 9.98], [-1.25, 3.61, 13.35], [0.0, 2.89, 13.35], [0.0, 2.89, 16.58], [-1.25, 3.61, 16.58], [-1.24, 3.62, 19.94], [-7.5, -1.44, 19.94], [-7.5, -1.44, 23.27], [-1.25, 3.62, 23.3], [-2.49, 5.78, 6.66], [-1.23, 5.06, 6.66], [-1.26, 5.05, 9.98], [-2.51, 5.77, 9.98], [-2.5, 5.78, 13.35], [-1.25, 5.06, 13.35], [-1.25, 5.06, 16.58], [-2.5, 5.78, 16.58], [-2.5, 5.79, 19.93], [-1.24, 5.07, 19.94], [-1.25, 5.08, 23.27], [-2.5, 5.79, 23.23], [-7.49, 1.44, 6.66], [-6.24, 0.72, 6.66], [-6.27, 0.71, 9.98], [-0.01, 5.77, 9.98], [0.0, 5.78, 13.35], [-6.26, 0.72, 13.35], [-6.26, 0.72, 16.58], [0.0, 5.78, 16.58], [-7.5, 1.45, 19.93], [-6.25, 0.73, 19.94], [-6.26, 0.73, 23.25], [-7.51, 1.46, 23.24], [-1.23, 7.95, 6.66], [-7.49, 2.89, 6.66], [-0.01, 7.21, 9.98], [-1.26, 7.94, 9.98], [-1.25, 7.95, 13.35], [0.0, 7.22, 13.35], [0.0, 7.22, 16.58], [-1.25, 7.95, 16.58], [-1.24, -0.71, 19.93], [-7.5, 2.9, 19.94], [-7.5, 2.9, 23.23], [-1.25, -0.71, 23.28], [-3.36, 2.3, 38.14], [-1.26, 6.15, 38.14], [-6.49, -1.93, 38.13], [-3.06, 4.63, 37.25], [-6.91, 0.39, 37.24], [-1.15, 1.5, 37.25], [-3.7, -0.72, 36.77], [-1.2, 3.62, 35.83], [-1.24, 7.83, 36.12], [-5.04, -2.79, 36.12], [-4.83, 1.47, 36.12], [-6.21, 3.61, 35.59], [-6.73, -1.7, 34.68], [-3.04, 2.39, 34.68], [-1.34, 5.82, 34.68], [-5.58, 0.32, 33.95], [-1.86, 0.39, 33.95], [-3.66, 5.8, 33.95], [-6.21, 3.61, 33.11], [-3.7, -0.72, 32.62], [-3.7, 3.62, 32.62], [-7.46, 1.45, 32.62], [-7.46, -2.89, 32.62], [-1.2, 3.61, 32.13], [-1.78, 6.96, 31.33], [-5.53, -1.89, 31.33], [-3.81, 1.45, 31.33], [-0.62, 0.25, 30.5], [-4.41, 4.78, 30.49], [-6.09, 1.47, 30.5], [-1.2, 3.61, 29.72], [-6.21, 3.61, 29.12], [-6.21, -0.68, 29.23], [-2.42, 1.43, 29.23], [-2.48, 5.76, 29.23], [-3.7, -0.72, 28.68], [-4.15, 2.68, 27.93], [-0.53, 6.63, 27.93], [-6.44, -2.8, 27.94], [-3.03, 4.67, 27.01], [-6.89, 0.33, 27.0], [-1.21, 1.5, 27.0], [-3.7, -0.72, 26.27], [-1.21, 3.61, 25.85], [-1.2, 7.93, 25.97], [-4.97, 5.79, 25.98], [-4.95, 1.45, 25.97], [-6.2, 3.61, 26.17]], "relaxed_positions_A": [[-6.24, -0.72, 6.66], [-4.99, -1.44, 6.66], [-5.01, -1.45, 9.98], [-6.27, -0.73, 9.98], [-6.26, -0.72, 13.35], [-5.0, -1.44, 13.35], [-5.0, -1.44, 16.58], [-6.26, -0.72, 16.58], [-6.25, -0.71, 19.9], [-5.0, -1.44, 19.89], [-4.99, -1.43, 23.17], [-6.24, -0.72, 23.18], [-3.74, -0.72, 6.66], [-2.49, 7.22, 6.66], [-2.51, 7.21, 9.98], [-3.76, -0.73, 9.98], [-3.75, -0.72, 13.35], [-2.5, -1.44, 13.35], [-2.5, -1.44, 16.58], [-3.75, -0.72, 16.58], [-3.75, -0.71, 19.89], [-2.5, -1.44, 19.89], [-2.49, -1.44, 23.17], [-3.74, -0.72, 23.1], [-4.99, 1.44, 6.66], [-3.74, 0.72, 6.66], [-3.76, 0.71, 9.98], [-5.01, 1.44, 9.98], [-5.0, 1.44, 13.35], [-3.75, 0.72, 13.35], [-3.75, 0.72, 16.58], [-5.0, 1.44, 16.58], [-5.0, 1.45, 19.9], [-3.75, 0.73, 19.89], [-3.73, 0.72, 23.17], [-4.99, 1.45, 23.22], [-6.24, 3.61, 6.66], [-4.99, 2.89, 6.66], [-5.01, 2.88, 9.98], [-6.27, 3.6, 9.98], [-6.26, 3.61, 13.35], [-5.0, 2.89, 13.35], [-5.0, 2.89, 16.58], [-6.26, 3.61, 16.58], [-6.25, 3.62, 19.9], [-5.0, 2.9, 19.9], [-4.99, 2.9, 23.19], [-6.24, 3.62, 23.15], [-2.49, 1.44, 6.66], [-1.23, 0.72, 6.66], [-1.26, 0.71, 9.98], [-2.51, 1.44, 9.98], [-2.5, 1.44, 13.35], [-1.25, 0.72, 13.35], [-1.25, 0.72, 16.58], [-2.5, 1.44, 16.58], [-2.5, 1.45, 19.9], [-1.25, 0.73, 19.9], [-1.24, 0.74, 23.2], [-2.49, 1.45, 23.17], [-3.74, 3.61, 6.66], [-2.49, 2.89, 6.66], [-2.51, 2.88, 9.98], [-3.76, 3.6, 9.98], [-3.75, 3.61, 13.35], [-2.5, 2.89, 13.35], [-2.5, 2.89, 16.58], [-3.75, 3.61, 16.58], [-3.75, 3.62, 19.9], [-2.5, 2.9, 19.9], [-2.49, 2.89, 23.22], [-3.74, 3.62, 23.18], [-4.99, 5.78, 6.66], [-3.74, 5.06, 6.66], [-3.76, 5.05, 9.98], [-5.01, 5.77, 9.98], [-5.0, 5.78, 13.35], [-3.75, 5.06, 13.35], [-3.75, 5.06, 16.58], [-5.0, 5.78, 16.58], [-5.0, -2.88, 19.9], [-3.75, 5.07, 19.9], [-3.73, 5.06, 23.19], [-4.99, -2.88, 23.21], [-7.49, -2.89, 6.66], [-6.24, 5.06, 6.66], [-6.27, 5.05, 9.98], [-0.01, 1.44, 9.98], [-7.51, -2.89, 13.35], [-6.26, -3.61, 13.35], [-6.26, -3.61, 16.58], [-7.51, -2.89, 16.58], [-7.5, -2.88, 19.9], [-6.25, -3.6, 19.9], [-6.24, -3.61, 23.19], [-7.49, -2.88, 23.19], [-1.23, 3.61, 6.66], [-7.49, -1.44, 6.66], [-0.01, 2.88, 9.98], [-1.26, 3.6, 9.98], [-1.25, 3.61, 13.35], [0.0, 2.89, 13.35], [0.0, 2.89, 16.58], [-1.25, 3.61, 16.58], [-1.25, 3.62, 19.9], [-7.5, -1.44, 19.9], [-7.49, -1.44, 23.22], [-1.24, 3.62, 23.27], [-2.49, 5.78, 6.66], [-1.23, 5.06, 6.66], [-1.26, 5.05, 9.98], [-2.51, 5.77, 9.98], [-2.5, 5.78, 13.35], [-1.25, 5.06, 13.35], [-1.25, 5.06, 16.58], [-2.5, 5.78, 16.58], [-2.5, 5.79, 19.9], [-1.25, 5.07, 19.9], [-1.24, 5.07, 23.22], [-2.49, 5.79, 23.17], [-7.49, 1.44, 6.66], [-6.24, 0.72, 6.66], [-6.27, 0.71, 9.98], [-0.01, 5.77, 9.98], [0.0, 5.78, 13.35], [-6.26, 0.72, 13.35], [-6.26, 0.72, 16.58], [0.0, 5.78, 16.58], [-7.5, 1.45, 19.9], [-6.25, 0.73, 19.9], [-6.25, 0.73, 23.2], [-7.49, 1.45, 23.19], [-1.23, 7.95, 6.66], [-7.49, 2.89, 6.66], [-0.01, 7.21, 9.98], [-1.26, 7.94, 9.98], [-1.25, 7.95, 13.35], [0.0, 7.22, 13.35], [0.0, 7.22, 16.58], [-1.25, 7.95, 16.58], [-1.25, -0.71, 19.89], [-7.5, 2.9, 19.9], [-7.49, 2.89, 23.19], [-1.24, -0.71, 23.22], [-3.38, 2.31, 38.14], [-1.27, 6.16, 38.15], [-6.5, -1.92, 38.13], [-3.07, 4.64, 37.25], [-6.92, 0.4, 37.24], [-1.16, 1.51, 37.25], [-3.71, -0.71, 36.78], [-1.22, 3.63, 35.83], [-1.25, 7.84, 36.12], [-5.05, -2.78, 36.12], [-4.85, 1.48, 36.12], [-6.22, 3.62, 35.6], [-6.74, -1.68, 34.68], [-3.05, 2.4, 34.68], [-1.36, 5.83, 34.68], [-5.59, 0.33, 33.95], [-1.88, 0.4, 33.95], [-3.67, 5.81, 33.95], [-6.22, 3.62, 33.12], [-3.72, -0.71, 32.62], [-3.72, 3.63, 32.62], [-7.47, 1.46, 32.62], [-7.47, -2.88, 32.62], [-1.21, 3.63, 32.13], [-1.79, 6.97, 31.33], [-5.54, -1.88, 31.33], [-3.82, 1.46, 31.33], [-0.63, 0.27, 30.5], [-4.42, 4.8, 30.5], [-6.1, 1.48, 30.51], [-1.22, 3.62, 29.72], [-6.22, 3.62, 29.1], [-6.23, -0.67, 29.25], [-2.43, 1.44, 29.25], [-2.49, 5.77, 29.25], [-3.72, -0.71, 28.7], [-4.13, 2.67, 27.93], [-0.56, 6.62, 27.92], [-6.46, -2.77, 27.94], [-3.05, 4.69, 27.05], [-6.89, 0.33, 27.03], [-1.24, 1.49, 27.02], [-3.72, -0.71, 26.26], [-1.24, 3.62, 25.88], [-1.23, 7.93, 26.0], [-4.98, 5.79, 26.03], [-4.95, 1.45, 26.01], [-6.23, 3.6, 26.26]], "largest_force_eV_per_A": 0.037}, "run_times": ["structure search with the learned potential PET-MAD and D3 (192 atoms): 695 s on 16 vCPUs (AMD EPYC).", "r²SCAN+rVV10 potentials and edges of a bulk crystal in our DFT code (4 atoms): 3 s on 16 vCPUs (AMD EPYC).", "HSE06 band edges of a bulk crystal in our DFT code (4 atoms): 4 s on 16 vCPUs (AMD EPYC).", "r²SCAN+rVV10 relaxation of a slab in our DFT code, 7 runs (48 to 192 atoms): 42 to 480 s each on 16 vCPUs (AMD EPYC, Intel Xeon).", "r²SCAN+rVV10 single point of a slab in our DFT code, 7 runs (48 to 192 atoms): 59 to 616 s each on 16 vCPUs (Intel Xeon)."]}